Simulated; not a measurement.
{"formula": "Ba4ZrSe6", "space_group": "R-3c", "property": "phonon spectrum", "method": {"name": "harmonic phonons by finite displacements in r²SCAN+rVV10", "program": "The DFT code for the forces and phonopy 4.13 for the interpolation, with our own scripts for the force constants and sums", "known_error": "In our tests of r²SCAN on insulators without moments, the highest optical frequency at Γ, without any longitudinal shift, was typically 1.3% from the measured one (91 crystals) and the entropy at 298 K 1.2% (62), with nine in ten within about 6 and 4%, but one soft polar mode was 30% too low."}, "notes": ["The force constants are from frozen waves at 4 distinct wavevectors, on a superlattice that is at least 17 Å across.", "The LO–TO splitting is from Born charges and ε∞ found by perturbation theory with r²SCAN.", "The optical frequencies at Γ are without the shift of the longitudinal modes.", "The sums over the modes are given whether or not the crystal survives to each temperature, and leave out anharmonicity and thermal expansion.", "An instability between the calculated wavevectors could be missed, as could a weak one to a uniform strain.", "The Debye temperature is that of a Debye spectrum with the same mean frequency, and can lie far from the usual one, which rests on the sound waves.", "The dispersion's lines are in the reciprocal axes of the conventional cell, and run from Γ up to the wave that doubles the primitive cell. A point with * is interpolated, which is least sure for the lowest branches, and can make a real mode imaginary. At ζ = 0 the longitudinal modes have their shift for that direction.", "Wavevectors q are in the reciprocal axes of the conventional cell.", "The remaining notes are on the crystal's structure and ground state.", "The gap in r²SCAN+rVV10 is typically 20 to 30% too narrow, by our tests."], "values": {"has_imaginary_modes": false, "highest_frequency_cm-1": 224, "optical_frequencies_at_gamma_cm-1": [37, 37, 61, 66, 66, 66, 68, 68, 70, 72, 72, 73, 73, 74, 80, 81, 81, 86, 86, 87, 89, 92, 96, 97, 97, 97, 100, 100, 104, 104, 109, 115, 115, 118, 118, 119, 119, 128, 128, 133, 133, 134, 134, 139, 140, 140, 142, 142, 151, 151, 152, 156, 158, 160, 160, 163, 163, 186, 190, 191, 191, 192, 193], "highest_longitudinal_frequency_at_gamma_cm-1": 224, "frequencies_at_zone_boundary_cm-1": {"q = (1/2, 0, 1/2)": [35, 35, 37, 37, 56, 56, 61, 61, 65, 65, 67, 67, 70, 70, 72, 72, 77, 77, 80, 80, 83, 83, 89, 89, 90, 90, 96, 96, 98, 98, 106, 106, 108, 108, 110, 110, 121, 121, 122, 122, 128, 128, 133, 133, 137, 137, 139, 139, 143, 143, 146, 146, 150, 150, 155, 155, 158, 158, 180, 180, 190, 190, 192, 192, 212, 212], "q = (0, 1/2, 1)": [37, 41, 44, 52, 52, 56, 56, 58, 59, 66, 67, 68, 72, 72, 72, 74, 74, 79, 79, 82, 86, 88, 89, 90, 90, 91, 93, 99, 99, 100, 103, 104, 105, 106, 109, 113, 115, 118, 122, 124, 126, 126, 131, 132, 132, 136, 137, 139, 141, 142, 144, 146, 149, 150, 151, 156, 166, 167, 173, 174, 186, 192, 192, 203, 215, 217], "q = (0, 0, 3/2)": [49, 49, 49, 49, 56, 56, 59, 59, 59, 59, 63, 63, 72, 72, 72, 72, 76, 76, 80, 80, 80, 80, 87, 87, 98, 98, 98, 98, 104, 104, 105, 105, 105, 105, 108, 108, 122, 122, 122, 122, 123, 123, 132, 132, 132, 132, 137, 137, 137, 137, 148, 148, 148, 148, 149, 149, 151, 151, 192, 192, 200, 200, 200, 200, 210, 210]}, "dispersion_cm-1": {"(ζ, 0, 0)": {"ζ = 0": [0, 0, 0, 37, 37, 61, 66, 66, 66, 68, 69, 70, 72, 72, 73, 73, 74, 80, 81, 81, 86, 86, 87, 89, 92, 96, 97, 97, 97, 100, 104, 104, 109, 115, 115, 118, 118, 119, 119, 124, 128, 128, 133, 133, 134, 134, 139, 140, 140, 142, 145, 151, 151, 152, 156, 158, 160, 163, 163, 182, 185, 190, 191, 192, 193, 220], "ζ = 3/4*": [41, 42, 45, 48, 53, 55, 57, 59, 61, 64, 65, 68, 71, 72, 74, 75, 77, 78, 78, 79, 84, 85, 86, 88, 91, 96, 97, 99, 101, 101, 102, 104, 104, 109, 112, 112, 116, 119, 121, 124, 125, 126, 131, 132, 133, 135, 136, 137, 141, 141, 143, 146, 148, 150, 152, 154, 154, 165, 177, 189, 191, 192, 194, 203, 212, 213], "ζ = 3/2": [37, 41, 44, 52, 52, 56, 56, 58, 59, 66, 67, 68, 72, 72, 72, 74, 74, 79, 79, 82, 86, 88, 89, 90, 90, 91, 93, 99, 99, 100, 103, 104, 105, 106, 109, 113, 115, 118, 122, 124, 126, 126, 131, 132, 132, 136, 137, 139, 141, 142, 144, 146, 149, 150, 151, 156, 166, 167, 173, 174, 186, 192, 192, 203, 215, 217]}, "(ζ, ζ, 0)": {"ζ = 0": [0, 0, 0, 37, 37, 61, 66, 66, 66, 68, 69, 70, 72, 72, 73, 73, 74, 80, 81, 81, 86, 86, 87, 89, 92, 96, 97, 97, 97, 100, 104, 104, 109, 115, 115, 118, 118, 119, 119, 124, 128, 128, 133, 133, 134, 134, 139, 140, 140, 142, 145, 151, 151, 152, 156, 158, 160, 163, 163, 182, 185, 190, 191, 192, 193, 220], "ζ = 1/3*": [32, 37, 39, 49, 50, 53, 57, 62, 64, 65, 67, 69, 70, 71, 73, 74, 76, 78, 80, 81, 85, 85, 88, 89, 90, 92, 93, 100, 100, 101, 103, 104, 105, 110, 112, 114, 117, 117, 123, 123, 125, 126, 131, 132, 134, 136, 137, 140, 141, 142, 143, 146, 150, 150, 153, 155, 162, 164, 178, 180, 182, 191, 192, 200, 209, 217], "ζ = 1/2": [37, 41, 44, 52, 52, 56, 56, 58, 59, 66, 67, 68, 72, 72, 72, 74, 74, 79, 79, 82, 86, 88, 89, 90, 90, 91, 93, 99, 99, 100, 103, 104, 105, 106, 109, 113, 115, 118, 122, 124, 126, 126, 131, 132, 132, 136, 137, 139, 141, 142, 144, 146, 149, 150, 151, 156, 166, 167, 173, 174, 186, 192, 192, 203, 215, 217]}, "(0, 0, ζ)": {"ζ = 0": [0, 0, 0, 37, 37, 61, 66, 66, 66, 68, 68, 70, 72, 72, 73, 73, 74, 80, 81, 81, 86, 86, 87, 89, 92, 96, 97, 97, 97, 100, 100, 104, 104, 109, 115, 115, 118, 118, 119, 128, 128, 130, 133, 133, 134, 134, 140, 140, 142, 142, 151, 151, 152, 156, 158, 160, 160, 163, 163, 171, 190, 191, 191, 192, 193, 224], "ζ = 3/4*": [35, 35, 47, 47, 56, 57, 57, 58, 60, 63, 63, 66, 73, 73, 73, 75, 75, 78, 81, 81, 87, 87, 88, 89, 89, 91, 95, 99, 100, 100, 103, 105, 105, 105, 112, 112, 120, 120, 123, 126, 127, 127, 130, 130, 134, 134, 137, 137, 141, 141, 144, 146, 146, 150, 152, 152, 156, 167, 180, 180, 191, 193, 201, 202, 202, 218], "ζ = 3/2": [49, 49, 49, 49, 56, 56, 59, 59, 59, 59, 63, 63, 72, 72, 72, 72, 76, 76, 80, 80, 80, 80, 87, 87, 98, 98, 98, 98, 104, 104, 105, 105, 105, 105, 108, 108, 122, 122, 122, 122, 123, 123, 132, 132, 132, 132, 137, 137, 137, 137, 148, 148, 148, 148, 149, 149, 151, 151, 192, 192, 200, 200, 200, 200, 210, 210]}}, "density_of_states": {"bin_width_cm-1": 20, "percent_of_modes": [0, 3, 8, 18, 15, 13, 16, 14, 3, 7, 4, 0]}, "mean_frequency_cm-1": 112, "mean_frequency_by_element_cm-1": {"Ba": 85, "Zr": 150, "Se": 125}, "debye_temperature_of_the_mean_frequency_K": 216, "widest_gap_cm-1": 0, "zero_point_energy_meV_per_atom": 20.9, "vibrational_free_energy_meV_per_atom": {"50 K": 20, "100 K": 13, "200 K": -14, "298 K": -53, "600 K": -217, "1000 K": -494}, "vibrational_entropy_J_per_K_mol_atoms": {"50 K": 6.8, "100 K": 18.0, "200 K": 33.2, "298 K": 42.8, "600 K": 60.0, "1000 K": 72.7}, "isochoric_heat_capacity_J_per_K_mol_atoms": {"50 K": 12.0, "100 K": 19.9, "200 K": 23.5, "298 K": 24.3, "600 K": 24.8, "1000 K": 24.9}, "isochoric_specific_heat_at_298_K_J_per_g_K": 0.239, "mean_on_site_force_constant_N_per_m": {"Ba": 67, "Zr": 137, "Se": 79}, "rms_displacement_along_one_axis_at_298_K_Å": {"Ba": 0.109, "Zr": 0.092, "Se": 0.103}, "rms_displacement_along_one_axis_at_0_K_Å": {"Ba": 0.041, "Zr": 0.04, "Se": 0.045}, "rms_displacement_by_axis_at_298_K_Å": {"Ba": {"c": 0.104, "perpendicular to c": 0.111}, "Zr": {"c": 0.084, "perpendicular to c": 0.096}, "Se": {"c": 0.098, "perpendicular to c": 0.105}}}, "structure": {"cell": {"a": 12.453, "c": 15.517}, "sites": [["Ba", "6a", 0, 0, 0.25], ["Ba", "18e", 0.3748, 0, 0.25], ["Zr", "6b", 0, 0, 0], ["Se", "36f", 0.0282, 0.1907, 0.3985]], "relaxed_in": "r²SCAN+rVV10", "starting_structure": "a guess, made by putting other elements into another crystal's structure, and relaxing or resizing it with learned potentials"}, "ground_state": {"method": "r²SCAN+rVV10", "program": "dft", "energy_above_hull_meV_per_atom": 0, "magnetic_order": "none"}, "notes_on_the_results": {"notes": ["The zone's boundary is listed only where a wave doubles the cell. The softest mode there has 58% of its kinetic energy on Ba and 37% on Se, and moves the atoms mostly perpendicular to c. Ba moves furthest.", "The spectrum has no gap wider than 6 cm⁻¹."]}, "run_times": {"this_property": ["r²SCAN+rVV10 single point (22 atoms, 32 k-points): 33 s on 4 vCPUs (AMD EPYC).", "r²SCAN+rVV10 single point, 56 runs: from 16 s (22 atoms, 32 k-points) to 61 s (44 atoms, 16 k-points) on 16 vCPUs (AMD EPYC), summing to 31 min.", "r²SCAN DFPT permittivity and Born charges with their ground state (22 atoms, 3×3×3 k-mesh, further k-points of its own for the field's response): 30 s on 16 vCPUs (AMD EPYC).", "phonopy, phonon spectrum and thermal properties from given force constants (22 atoms): 4 s on 4 vCPUs (AMD EPYC).", "phonopy, phonon density of states from given force constants (22 atoms): 2 s on 4 vCPUs (AMD EPYC).", "phonopy, phonon dispersion from given force constants (22 atoms): 2 s on 4 vCPUs (AMD EPYC).", "Together these used 8.5 vCPU-hours."]}}